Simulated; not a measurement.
{"formula": "RaS", "space_group": "Fm-3m", "property": "Bader charges", "method": {"name": "r²SCAN+rVV10, with Bader's analysis of the density", "program": "our DFT code", "known_error": "In our tests on over 100 crystals, our DFT code's and VASP's mean charges of an element differed by 0.01 e in the median, and by about 0.3 e at most, in perchlorates, where our DFT code's match a calculation with all the electrons."}, "notes": ["A Bader charge is not an oxidation state: in a salt it's usually smaller, and in an alloy it also counts how the atoms share the space.", "Our own script averages the atoms' charges, and gives any maximum of the density on a bond between two like atoms of a non-metal or metalloid to those atoms.", "The values leave out spin–orbit coupling.", "The remaining notes are on the crystal's structure and ground state.", "Nearly all the compounds of Ra from which the hull is built are copies of like elements' compounds, so a missing competing phase is likelier than usual.", "The gap in r²SCAN+rVV10 is typically 20 to 30% too narrow, by our tests.", "With spin–orbit coupling a gap in r²SCAN+rVV10 is usually too narrow, so it needn't be nearer the real one than the gap without."], "structure": {"cell": {"a": 6.585}, "sites": [["Ra", "4a", 0, 0, 0], ["S", "4b", 0.5, 0.5, 0.5]], "relaxed_in": "r²SCAN+rVV10", "starting_structure": "a guess, made by putting other elements into another crystal's structure, with its cell estimated from like compounds, by learned potentials and a fit to DFT's volumes"}, "values": {"mean_charges_e": {"Ra": 1.49, "S": -1.49}, "mean_basin_volumes_Å3": {"Ra": 32.5, "S": 38.9}}, "ground_state": {"method": "r²SCAN+rVV10", "program": "our DFT code", "energy_above_hull_meV_per_atom": 0, "magnetic_order": "none"}, "run_times": {"this_property": ["Our DFT code, r²SCAN+rVV10 single point with Bader charges (2 atoms, 8×8×8 k-mesh): 9 s on 4 vCPUs (Intel Xeon)."]}}